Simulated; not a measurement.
{"series": "Substitutes for W, and its vacancy, at the 1/2⟨111⟩ 71° mixed dislocation in W", "what_changes": "the defect", "about": "These values are gathered from the members' own records, and the series may have further members that aren't given here. A pair of members is compared in the methods that have both. The methods disagree on it if two put it in opposite orders, each by more than any stated margin, and it's otherwise too close to tell if one is within that margin. Signs are counted likewise. A percentage is null where the mean size is within the margin. Agreement between methods doesn't show that they're right.", "quantities": [{"quantity": "the binding energy at the best place found, in eV (positive for attraction)", "methods_and_checks": ["Plane-wave PAW DFT, on periodic arrays of dislocations 1 to 4 nm apart. PBEsol relaxed the structures, or RPBE those of Fe, Co and Ni, and the other methods are single points. This kind of calculation narrowly missed its check against measurements. r²SCAN gave 9 of 13 bindings within a factor of 1.5 (median error 18%), while H in Al, N in Fe, O in Ta and Ag in Al were 36 to 70% too weak. Differences between like cases had 13 of 16 signs right, but a median error of 53%, where 50% was allowed. That covers only the hosts Al, Fe, Ni, Cu, Ag, Ta and W."], "members": [{"member": "vacancy", "PBEsol": 2.12, "r²SCAN": 2.15, "RPBE": 1.93}, {"member": "Mg", "PBEsol": 0.61, "r²SCAN": 0.67, "RPBE": 0.62}, {"member": "Al", "PBEsol": 0.65, "r²SCAN": 0.69, "RPBE": 0.62}, {"member": "Si", "PBEsol": 1.38, "r²SCAN": 1.49, "RPBE": 1.36}, {"member": "P", "PBEsol": 1.98, "r²SCAN": 2.2, "RPBE": 1.94}, {"member": "S", "PBEsol": 2.15, "r²SCAN": 2.4, "RPBE": 2.07}, {"member": "Ar", "PBEsol": 2.31, "r²SCAN": 2.77, "RPBE": 2.45}, {"member": "Sc", "PBEsol": 0.71, "r²SCAN": 0.83, "RPBE": 0.76}, {"member": "Ti", "PBEsol": 0.11, "r²SCAN": 0.18, "RPBE": 0.16}, {"member": "V", "PBEsol": 0.43, "r²SCAN": 0.43, "RPBE": 0.37}, {"member": "Cr", "PBEsol": 0.94, "r²SCAN": 0.93, "RPBE": 0.85}, {"member": "Mn", "note": "Its record lists doubts.", "PBEsol": 1.33, "r²SCAN": 0.86, "RPBE": 1.06}, {"member": "Fe", "PBEsol": 1.3, "r²SCAN": 0.99, "RPBE": 1.04}, {"member": "Co", "note": "Its record lists doubts.", "PBEsol": 1.61, "r²SCAN": 1.27, "RPBE": 1.34}, {"member": "Ni", "PBEsol": 1.65, "r²SCAN": 1.66, "RPBE": 1.46}, {"member": "Cu", "PBEsol": 1.31, "r²SCAN": 1.35, "RPBE": 1.16}, {"member": "Zn", "PBEsol": 0.94, "r²SCAN": 0.98, "RPBE": 0.82}, {"member": "Ga", "PBEsol": 0.93, "r²SCAN": 0.99, "RPBE": 0.85}, {"member": "Ge", "PBEsol": 1.19, "r²SCAN": 1.29, "RPBE": 1.14}, {"member": "Y", "PBEsol": 1.64, "r²SCAN": 1.83, "RPBE": 1.66}, {"member": "Zr", "PBEsol": 0.86, "r²SCAN": 0.97, "RPBE": 0.86}, {"member": "Nb", "PBEsol": 0.31, "r²SCAN": 0.37, "RPBE": 0.31}, {"member": "Mo", "PBEsol": 0.12, "r²SCAN": 0.11, "RPBE": 0.11}, {"member": "Ru", "PBEsol": 1.1, "r²SCAN": 1.13, "RPBE": 1.04}, {"member": "Rh", "PBEsol": 1.28, "r²SCAN": 1.3, "RPBE": 1.18}, {"member": "Pd", "PBEsol": 1.12, "r²SCAN": 1.11, "RPBE": 0.99}, {"member": "Ag", "PBEsol": 1.07, "r²SCAN": 1.12, "RPBE": 1.07}, {"member": "In", "PBEsol": 1.16, "r²SCAN": 1.2, "RPBE": 1.18}, {"member": "Sn", "PBEsol": 1.28, "r²SCAN": 1.31, "RPBE": 1.29}, {"member": "Sb", "PBEsol": 1.47, "r²SCAN": 1.52, "RPBE": 1.49}, {"member": "Hf", "PBEsol": 0.7, "r²SCAN": 0.77, "RPBE": 0.73}, {"member": "Ta", "PBEsol": 0.24, "r²SCAN": 0.27, "RPBE": 0.25}, {"member": "Re", "PBEsol": 0.49, "r²SCAN": 0.5, "RPBE": 0.48}, {"member": "Os", "PBEsol": 0.98, "r²SCAN": 1.01, "RPBE": 0.95}, {"member": "Ir", "PBEsol": 1.28, "r²SCAN": 1.31, "RPBE": 1.22}, {"member": "Pt", "PBEsol": 1.3, "r²SCAN": 1.3, "RPBE": 1.26}, {"member": "Au", "PBEsol": 1.36, "r²SCAN": 1.39, "RPBE": 1.33}, {"member": "Bi", "PBEsol": 2.04, "r²SCAN": 2.15, "RPBE": 2.06}], "agreement": {"margin": 0.03, "all methods": {"on_each_member's_sign": {"agree": 38, "disagree": 0}, "on_each_pair's_order": {"agree": 620, "disagree": 34, "too_close_to_tell": 49}}, "r²SCAN against PBEsol": {"on_each_member's_sign": {"agree": 38, "disagree": 0}, "on_each_pair's_order": {"agree": 625, "disagree": 27, "too_close_to_tell": 51}, "mean_difference": 0.0355, "mean_absolute_difference_as_percent_of_the_mean_size": 8.4, "mean_absolute_difference_in_changes_between_members_as_percent_of_their_mean_size": 21.4}, "RPBE against PBEsol": {"on_each_member's_sign": {"agree": 38, "disagree": 0}, "on_each_pair's_order": {"agree": 646, "disagree": 11, "too_close_to_tell": 46}, "mean_difference": -0.0524, "mean_absolute_difference_as_percent_of_the_mean_size": 6.3, "mean_absolute_difference_in_changes_between_members_as_percent_of_their_mean_size": 15.6}}}]}